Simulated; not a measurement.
{"formula": "CsAsIF3", "space_group": "C2/m", "property": "Bader charges", "method": {"name": "r²SCAN, with Bader's analysis of the density", "program": "our DFT code", "known_error": "In our tests on over 100 crystals, our DFT code's and VASP's mean charges of an element differed by 0.01 e in the median, and by about 0.3 e at most, in perchlorates, where our DFT code's match a calculation with all the electrons."}, "notes": ["A Bader charge is not an oxidation state: in a salt it's usually smaller, and in an alloy it also counts how the atoms share the space.", "Our own script averages the atoms' charges, and gives any maximum of the density on a bond between two like atoms of a non-metal or metalloid to those atoms.", "The values leave out spin–orbit coupling.", "The remaining notes are on the crystal's structure and ground state.", "The gap of a halide in r²SCAN is typically 25 to 35% too narrow, by our tests.", "With spin–orbit coupling a gap in r²SCAN is usually too narrow, so it needn't be nearer the real one than the gap without."], "caution": "The crystal's structure or ground state is in some doubt; see the notes after the results.", "values": {"mean_charges_e": {"Cs": 0.92, "As": 1.9, "I": -0.64, "F": -0.73}, "mean_basin_volumes_Å3": {"Cs": 39.3, "As": 16.3, "I": 53.9, "F": 16.1}}, "structure": {"cell": {"a": 15.815, "b": 5.339, "c": 9.008, "beta": 122.59}, "sites": [["Cs", "4i", 0.0776, 0, 0.3145], ["As", "4i", 0.3092, 0, 0.894], ["I", "4i", 0.3472, 0, 0.293], ["F", "4i", 0.3076, 0, 0.6932], ["F", "8j", 0.0974, 0.2654, 0.0198]], "relaxed_in": "r²SCAN", "starting_structure": "a guess, made by putting other elements into another crystal's structure, and relaxing or resizing it with learned potentials"}, "ground_state": {"method": "r²SCAN", "program": "our DFT code", "energy_above_hull_meV_per_atom": 0, "magnetic_order": "none"}, "notes_on_the_results": {"notes": ["The remaining notes are on the crystal's structure and ground state.", "The crystal's relaxation moved far from the starting structure.", "The crystal's relaxation began in space group P-1 with 12 atoms in the primitive cell, and ended within 0.03 Å of the higher symmetry of space group C2/m."]}, "run_times": {"this_property": ["Our DFT code, r²SCAN single point with Bader charges (12 atoms, 120 k-points): 34 s on 16 vCPUs (Intel Xeon)."]}}